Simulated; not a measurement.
{"formula": "BaSiB2Se6", "space_group": "P1", "property": "pair of antisites", "of": {"defect": "two of B, Ba and Si on each other's sites", "charge": 0}, "method": {"name": "r²SCAN supercell, relaxed in a fixed cell", "program": "dft", "known_error": "It wasn't checked against measurement; in our tests larger cells changed it by up to 0.52 eV, and may change it by more where the two atoms aren't neighbours or leave their sites."}, "notes": ["Only the neutral defect was calculated, though in a crystal with a gap a charged one may cost less.", "An element's sites are numbered in the order in which the structure lists them.", "The remaining notes are on the crystal's structure and ground state.", "The gap in r²SCAN is typically 20 to 30% too narrow, by our tests."], "structure": {"cell": {"a": 6.141, "b": 6.246, "c": 6.328, "alpha": 102.12, "beta": 98.9, "gamma": 100.71}, "sites": [["Ba", "1a", 0, 0, 0], ["Si", "1a", 0.4552, 0.2033, 0.5976], ["B", "1a", 0.1884, 0.609, 0.4348], ["B", "1a", 0.6118, 0.468, 0.195], ["Se", "1a", 0.1268, 0.3177, 0.5481], ["Se", "1a", 0.3087, 0.5653, 0.1497], ["Se", "1a", 0.3971, 0.8675, 0.696], ["Se", "1a", 0.5681, 0.1563, 0.2666], ["Se", "1a", 0.7277, 0.4254, 0.895], ["Se", "1a", 0.8834, 0.7137, 0.3986]], "relaxed_in": "r²SCAN", "starting_structure": "a guess, made by putting other elements into another crystal's structure, and relaxing or resizing it with learned potentials"}, "values": {"energy_to_exchange_two_nearby_atoms_eV": null}, "ground_state": {"method": "r²SCAN", "program": "dft", "energy_above_hull_meV_per_atom": 10, "magnetic_order": "none"}, "notes_on_the_results": {"notes": ["Its energy isn't settled. A pair that lies 5.05 eV above the cheapest fails a check. With both atoms back on their own sites, the supercell doesn't return to the crystal's state, but stays 3.55 eV above it. In a supercell of 60 atoms that repeats every 11.5 Å, the calculation gave 0.21 eV for the exchange of B2–Si (3.69 Å). A lone swap's energy in this crystal may be very different, so nothing here counts as a value. A learned potential (PET-OMat) gave DFT its first guess. B1–Ba (4.21 Å) and B1–Ba (4.05 Å) don't count, since on relaxing one of the two atoms goes back to its own site."]}, "run_times": {"this_property": ["The learned potential PET-OMat, relaxations of a supercell with an antisite pair, 2 runs (60 atoms): 62 s (13 defect positions) and 74 s (2 defect positions) on 16 vCPUs.", "r²SCAN relaxation in a fixed cell, 13 runs (60 atoms, 8 k-points): from 32 s (4 steps) to 3.8 min (33 steps) on 16 vCPUs, summing to 17 min.", "r²SCAN single point, 30 runs: from 10 s (10 atoms, 162 k-points) to 1.9 min (60 atoms, 8 k-points, spin-polarised) on 16 vCPUs, summing to 26 min.", "r²SCAN single point (10 atoms, 48 k-points): 10 s on 4 vCPUs (Intel Xeon).", "Together these used 12 vCPU-hours.", "Its runs, timed or not, include those on the perfect crystal."]}}